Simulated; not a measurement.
{"formula": "Ba3B2S6", "space_group": "C2/c", "property": "dielectric response", "method": {"name": "r²SCAN perturbation theory for the field, and r²SCAN+rVV10 finite displacements for the vibrations, at 0 K", "program": "dft", "known_error": "In our tests against measurements, in r²SCAN, electronic permittivities of main-group and closed-shell compounds were typically 4% too high (65 crystals), and static ones under 20 were 4% off (85, mostly measured at room temperature)."}, "notes": ["The indices and the reflectance, at normal incidence, hold well below the gap and above the vibrations, and the polarisability is by Clausius and Mossotti's relation. A single permittivity is a mean over directions, and the single index and the reflectance follow from the mean electronic permittivity. The principal indices are listed lowest first, and the birefringence is their spread.", "Tensors have x along a and y in the plane of a and b, and a Born tensor is that of the atom at its site's listed position, with a row for each direction of the field. An element's sites are numbered in the structure's order.", "The listed frequencies are harmonic, at Γ and transverse, with each degenerate set given once. Stability away from Γ wasn't calculated.", "The remaining notes are on the crystal's structure and ground state.", "The gap in r²SCAN+rVV10 is typically 20 to 30% too narrow, by our tests."], "values": {"static_permittivity": 8.64, "electronic_permittivity": 4.19, "ionic_permittivity": 4.45, "refractive_index": 2.05, "principal_refractive_indices": [1.949, 2.089, 2.098], "birefringence": 0.149, "reflectance_below_the_gap": 0.118, "electronic_polarisability_Å3_per_formula_unit": 35.5, "static_permittivity_tensor": [[8.88, 0, 0.17], [0, 8.38, 0], [0.17, 0, 8.65]], "electronic_permittivity_tensor": [[4.03, 0, -0.28], [0, 4.4, 0], [-0.28, 0, 4.14]], "born_charges_e": [{"site": "Ba1", "mean": 2.64, "tensor": [[2.75, 0, 0.47], [0, 2.92, 0], [0.25, 0, 2.26]]}, {"site": "Ba2", "mean": 2.58, "tensor": [[2.71, 0.32, 0.13], [0.18, 2.22, 0], [0.22, -0.16, 2.81]]}, {"site": "B", "mean": 1.41, "tensor": [[0.75, -0.26, -1.26], [-0.28, 2.27, 0.3], [-1.23, 0.26, 1.21]]}, {"site": "S1", "mean": -1.75, "tensor": [[-1.6, 0.03, 0.27], [0.04, -1.93, 0.03], [0.23, 0.04, -1.72]]}, {"site": "S2", "mean": -1.81, "tensor": [[-1.4, -0.06, 0.09], [-0.02, -2.59, -0.01], [0.1, 0.07, -1.45]]}, {"site": "S3", "mean": -1.75, "tensor": [[-1.83, 0.11, 0.54], [0.13, -1.43, -0.09], [0.57, -0.05, -1.98]]}], "infrared_active_frequencies_cm-1": [50, 55, 69, 69, 80, 104, 122, 126, 131, 134, 138, 140, 147, 148, 153, 169, 177, 187, 268, 275, 301, 304, 443, 443, 472, 476, 781, 787, 846, 850], "permittivity_that_each_adds": [0.01, 0.05, 0.11, 0.0, 0.0, 0.11, 0.42, 0.98, 0.88, 0.5, 0.08, 0.36, 0.02, 0.17, 0.22, 0.0, 0.14, 0.08, 0.02, 0.03, 0.02, 0.01, 0.0, 0.0, 0.0, 0.0, 0.04, 0.08, 0.08, 0.05], "other_optical_frequencies_cm-1": [40, 44, 60, 61, 64, 68, 82, 94, 95, 123, 125, 134, 142, 142, 144, 145, 154, 163, 168, 173, 186, 268, 278, 301, 304, 444, 444, 469, 472, 783, 783, 849, 862], "highest_polar_longitudinal_frequency_cm-1": 873}, "structure": {"cell": {"a": 10.738, "b": 6.823, "c": 16.043, "beta": 100.79}, "sites": [["Ba", "4e", 0, 0.0179, 0.25], ["Ba", "8f", 0.1631, 0.4867, 0.5872], ["B", "8f", 0.1382, 0.3989, 0.8652], ["S", "8f", 0.0774, 0.2087, 0.9286], ["S", "8f", 0.1117, 0.3451, 0.3909], ["S", "8f", 0.2192, 0.316, 0.7818]], "relaxed_in": "r²SCAN+rVV10", "starting_structure": "a guess, made by putting other elements into another crystal's structure, and relaxing or resizing it with learned potentials"}, "ground_state": {"method": "r²SCAN+rVV10", "program": "dft", "energy_above_hull_meV_per_atom": 11, "magnetic_order": "none"}, "notes_on_the_results": {"notes": ["Of the 4.45 that the ions add to the mean permittivity, 0.98 comes from the vibration at 126 cm⁻¹ (kinetic energy 65% S and 27% Ba), 0.88 from that at 131 cm⁻¹ (66% S and 27% Ba) and 0.50 from that at 134 cm⁻¹ (74% S and 21% Ba). The lowest vibration that adds 0.1 or more is at 69 cm⁻¹ (89% Ba and 11% S), and adds 0.11. The polar vibrations' mean frequency, weighted by what each adds and taken over inverse squares, is 132 cm⁻¹. That leaves out those under 69 cm⁻¹, which together add only 0.06.", "The lowest optical vibration's kinetic energy is 64% Ba and 32% S, and the highest one's 85% B and 15% S.", "The structure's symmetry forbids piezoelectricity."]}, "run_times": {"this_property": ["r²SCAN+rVV10 finite-difference Γ-point phonons with their ground state (22 atoms, 30 k-points): 5.2 min on 16 vCPUs (Intel Xeon).", "r²SCAN DFPT permittivity and Born charges with their ground state (22 atoms, 30 k-points, further k-points of its own for the field's response): 29 s on 16 vCPUs (AMD EPYC).", "Together these used 91 vCPU-minutes."]}}